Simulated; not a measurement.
{"series": "Adsorption of the compounds MMe3 on fluorinated bixbyite In₂O₃(111), with 3.4 bridging F per nm²", "what_changes": "the central atom M", "about": "These values are gathered from the members' own records, and the series may have further members that aren't given here. A pair of members is compared in the methods that have both. The methods disagree on it if two put it in opposite orders, each by more than any stated margin, and it's otherwise too close to tell if one is within that margin. Signs are counted likewise. A percentage is null where the mean size is within the margin. Agreement between methods doesn't show that they're right.", "quantities": [{"quantity": "adsorption energy, in eV", "methods_and_checks": ["Plane-wave PAW DFT, with one adsorbate in a periodic slab's cell. A learned potential proposed the poses, r²SCAN+rVV10 relaxed the best, and the other functionals took its lowest structure, which they relaxed again on metals and left as it was elsewhere, so another form may be lower in them. Each value is for the lowest structure found in which the adsorbate stays whole, counted from the clean slab and the free adsorbate, and is negative for binding. A member that reacted in every start, or in effect in its lowest structure, is missing. Reactions weren't searched for and no barrier was calculated, so a member with no remark on a lower product may be only metastable too. Members can also differ in their cell, as each one's coverage shows, and unlike surfaces in their slab's thickness and in how fully they're ended."], "members": [{"member": "AlMe3", "note": "0.6 per nm²; Al bonded to the surface's O at 1.84 Å; counted from the monomer, though its vapour can be largely dimers; the search also met a lower product of a reaction, at -2.34 eV in r²SCAN+rVV10; that product may have a partly filled band, so its energy may depend more than usual on the coverage; its class is unchecked against measurements; its own record has a doubt", "r²SCAN+rVV10": -2.07, "rev-vdW-DF2": -1.62, "RPBE-D3": -1.41, "HSE06-D3": -2.09, "ωB97M-V": -2.06}, {"member": "GaMe3", "note": "0.6 per nm²; Ga bonded to the surface's O at 2.01 Å; the search also met a lower product of a reaction, at -1.44 eV in r²SCAN+rVV10; that product may have a partly filled band, so its energy may depend more than usual on the coverage; its class is unchecked against measurements; its own record has a doubt", "r²SCAN+rVV10": -1.41, "rev-vdW-DF2": -1.0, "RPBE-D3": -0.78, "HSE06-D3": -1.4, "ωB97M-V": -1.37}, {"member": "InMe3", "note": "0.6 per nm²; C bonded to the surface's In at 2.24 Å, with 1 In–C bond much stretched, with 1 In–F bond of the slab opened; the search also met a lower product of a reaction, at -1.80 eV in r²SCAN+rVV10; that product may have a partly filled band, so its energy may depend more than usual on the coverage; its class is unchecked against measurements; its own record has a doubt", "r²SCAN+rVV10": -1.34, "rev-vdW-DF2": -1.08, "RPBE-D3": -0.91, "HSE06-D3": -1.37, "ωB97M-V": -1.2}], "agreement": {"margin": 0.05, "all methods": {"on_each_member's_sign": {"agree": 3, "disagree": 0}, "on_each_pair's_order": {"agree": 2, "disagree": 1}}, "rev-vdW-DF2 against r²SCAN+rVV10": {"on_each_member's_sign": {"agree": 3, "disagree": 0}, "on_each_pair's_order": {"agree": 2, "disagree": 1}, "mean_difference": 0.373, "mean_absolute_difference_as_percent_of_the_mean_size": 23.2, "mean_absolute_difference_in_changes_between_members_as_percent_of_their_mean_size": 26.0}, "RPBE-D3 against r²SCAN+rVV10": {"on_each_member's_sign": {"agree": 3, "disagree": 0}, "on_each_pair's_order": {"agree": 2, "disagree": 1}, "mean_difference": 0.573, "mean_absolute_difference_as_percent_of_the_mean_size": 35.7, "mean_absolute_difference_in_changes_between_members_as_percent_of_their_mean_size": 31.5}, "HSE06-D3 against r²SCAN+rVV10": {"on_each_member's_sign": {"agree": 3, "disagree": 0}, "on_each_pair's_order": {"agree": 2, "disagree": 0, "too_close_to_tell": 1}, "mean_difference": -0.0133, "mean_absolute_difference_as_percent_of_the_mean_size": 1.2, "mean_absolute_difference_in_changes_between_members_as_percent_of_their_mean_size": 5.5}, "ωB97M-V against r²SCAN+rVV10": {"on_each_member's_sign": {"agree": 3, "disagree": 0}, "on_each_pair's_order": {"agree": 3, "disagree": 0}, "mean_difference": 0.0633, "mean_absolute_difference_as_percent_of_the_mean_size": 3.9, "mean_absolute_difference_in_changes_between_members_as_percent_of_their_mean_size": 17.8}}}]}